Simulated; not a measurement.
{"formula": "ZrNi15Si4", "space_group": "P4/mmm", "property": "orbital make-up of the electronic states", "method": {"name": "r²SCAN, with Löwdin's projections of the states", "program": "our DFT code", "known_error": "In our tests on 61 crystals, our DFT code and VASP agreed within 0.05 eV on a centre and 1 point on a share nine times in ten, but another choice of orbitals often changes a share by 10 to 60% of itself, and typically moves a centre by 0.1 eV, or by 0.3 for an early metal's d and 0.7 for a metal's p."}, "notes": ["Our DFT code projects the states on free atoms' orbitals, made orthogonal by Löwdin's method, and our own script averages over energy, so counts and shares are approximate.", "A shell's centre is the mean energy of the middle 80% of its filled states, over all its element's atoms, and its marks are the means around their 10% and 90% points. Its count includes its share of the bonds, so a formally empty shell has one too.", "Energies are from the Fermi level, and states are counted down to −12 eV, or −17 for Zr 4d and Si 3p. A shell may have gaps between its marks, so its centre is a mean and needn't be a level. Weight in a distant band can pull a mark far out, and the centre too.", "Densities of states are of both spins, and are converged to about 5%, except beside narrow peaks and in dips. Those at the Fermi level are averaged over about 0.1 eV, so beside a steep edge they take in its tail.", "The rest of the states lies in shells that aren't named, such as most elements' outer s, or in no orbital, as between the atoms. Most metals' empty p shells aren't projected on, so their neighbours' counts and shares take in part of that weight."], "values": {"filled_shells": {"Zr 4d": {"electrons_per_atom": 3.3, "centre_eV": -3.35, "lower_mark_eV": -5.1, "upper_mark_eV": -1.3}, "Ni 3d": {"electrons_per_atom": 8.9, "centre_eV": -2.16, "lower_mark_eV": -4.2, "upper_mark_eV": -0.7}, "Si 3p": {"electrons_per_atom": 3.0, "centre_eV": -5.11, "lower_mark_eV": -7.5, "upper_mark_eV": -2.3}}, "states_at_the_fermi_level_per_eV_per_atom": 0.46, "mean_states_per_eV_per_atom_in_ranges_from_the_fermi_level": {"−1.5 to 0 eV": 1.71, "−0.3 to 0 eV": 0.83, "0 to 0.3 eV": 0.25, "0 to 1.5 eV": 0.45}, "shares_at_the_fermi_level_percent": {"Ni 3d": 87, "Si 3p": 6, "Zr 4d": 1, "the rest": 6}, "states_at_the_fermi_level_per_eV_per_atom_of_its_element": {"Zr 4d": 0.13, "Ni 3d": 0.53, "Si 3p": 0.14}}, "structure": {"cell": {"a": 3.534, "c": 17.419}, "sites": [["Zr", "1a", 0, 0, 0], ["Ni", "1c", 0.5, 0.5, 0], ["Ni", "2e", 0, 0.5, 0.5], ["Ni", "2h", 0.5, 0.5, 0.2087], ["Ni", "2h", 0.5, 0.5, 0.4025], ["Ni", "4i", 0, 0.5, 0.1122], ["Ni", "4i", 0, 0.5, 0.3051], ["Si", "2g", 0, 0, 0.2081], ["Si", "2g", 0, 0, 0.4029]], "relaxed_in": "r²SCAN", "starting_structure": "a guess, made by putting other elements into a known structure and scaling its cell"}, "ground_state": {"method": "r²SCAN", "program": "our DFT code", "energy_above_hull_meV_per_atom": 30, "magnetic_order": "none"}, "notes_on_the_results": {"notes": ["Within 1.5 eV of the Fermi level the density of states, per eV and atom and averaged over about 0.1 eV, is highest (3.08) at −1.25 eV. It stays above half of that from −1.83 to −0.73 eV, which reaches beyond those 1.5 eV. Within 1.5 eV of the Fermi level it is lowest (0.20) at +0.20 eV."]}, "run_times": {"this_property": ["Our DFT code, r²SCAN single point with density of states (20 atoms, 300 k-points, 1,444-point k-mesh for the density of states): 2.1 min on 16 vCPUs (Intel Xeon)."]}}